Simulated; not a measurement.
{"property": "how strain changes a point defect's energies", "host": "polar Hf0.5Zr0.5O2 with its cations ordered", "formula": "HfZrO4", "defect": "Ga on a site of Hf paired with Y on a site of Zr", "symbol": "Ga_Hf–Y_Zr", "method": "Plane-wave PAW DFT, in a supercell of 144 sites with one k-point away from Γ, Gaussian smearing of 0.01 eV and no symmetry, at 0 K and without vibrations, dispersion or spin–orbit coupling. Each charge starts from its own lowest site, structure and spin, which a search of many sites, rebonded shapes and random moves had found in r²SCAN and HSE06, without strain and with an older build. HSE06 relaxed the atoms to 0.005 eV/Å without strain, and to 0.01 at each strain of the series. DD-r²SCAN and r²SCAN each moved the atoms again, without strain. Each method has its own lattice and elastic constants, and its cutoff's middle is 510 eV in HSE06, 570 eV in DD-r²SCAN and 570 eV in r²SCAN. DD-r²SCAN is a dielectric-dependent global hybrid on r²SCAN, whose 20.5% of exact exchange is the inverse of r²SCAN's optical permittivity. Each relaxed cell was searched for lower electronic states. A strained one starts from the unstrained structure and magnetic order, so another form may come lower under strain. Dipoles come from the stress less the perfect supercell's, averaged over the defect's own symmetry. Charged formation energies have Kumagai and Oba's correction, with r²SCAN's static permittivity and its slope in the strain. Their dipoles take the band edge's own slope, in place of the program's estimated offset.", "known_error": "Against measurements, and as a share of their mean size, HSE06 missed the volumes of 12 dopants in Si, Ge, GaAs and diamond by 20% on average, the pressure shifts of 16 levels in Si, Ge, GaAs and InP by 19%, and the traceless dipoles of 6 defects in Si and diamond by 26%, with every clear sign right. Most of those levels' shifts are largely the band's own. No other host was checked, and so no oxide or nitride.", "definitions": "Strain and stress are positive in tension. The conventional cell's a lies along x and its b in the plane of x and y, and tensors are listed as xx, yy, zz, yz, xz and xy. The elastic dipole is minus the formation energy's slope in the strain, with the atoms' chemical potentials fixed. The relaxation volume is that energy's slope in the pressure, where 1 Å³ is 6.24 meV/GPa. It's the crystal's change of volume at a fixed number of sites. An atom's listed neighbours are only its nearest, and may leave out bonds that are over about a tenth longer. A charged defect's values depend on where its electrons go, and have the Fermi level tied to the valence band's top unless they name the conduction band. Where a strain splits either edge, dipoles and slopes take its mean, while the series takes the highest valence state and the lowest conduction one. Under biaxial strain the crystal is a film on the named plane with a free face, and under uniaxial stress a bar along the named direction with free sides, both by linear elasticity. The values hold only for the printed form and its copies under the host's symmetry. Any form on an unlike site or along an unlike bond wasn't strained, though it can lie close in energy and have slopes of the other sign.", "notes": ["At the charge -2: In the search this pair lay above its separated parts at every Fermi level, so it isn't bound, and would last only while they can't move.", "By the search it can also take the charge -4, +1 and +2, at which it wasn't strained."], "host_crystal": {"space_group": "Pc", "a_b_c_Å": {"HSE06": [5.256, 5.046, 5.072], "DD-r²SCAN": [5.242, 5.034, 5.059], "r²SCAN": [5.265, 5.051, 5.078]}, "β_in_HSE06_degrees": 90.2, "volume_per_atom_Å3": {"HSE06": 11.21, "DD-r²SCAN": 11.13, "r²SCAN": 11.25}, "bulk_modulus_GPa": {"HSE06": 215, "DD-r²SCAN": 227, "r²SCAN": 214}, "elastic_constants_in_HSE06_GPa": {"C11": 370, "C12": 141, "C13": 105, "C22": 415, "C23": 132, "C25": 3, "C33": 406, "C35": 3, "C44": 95, "C46": -2, "C55": 88, "C66": 130}, "band_gap_eV": {"HSE06": 5.63, "DD-r²SCAN": 6.36, "r²SCAN": 4.47}, "gap_under_pressure_meV_per_GPa": {"HSE06": 10.9, "DD-r²SCAN": 13.5, "r²SCAN": 13.0}, "dipole_to_add_per_unit_charge_for_the_conduction_band_in_HSE06_eV": [-0.3, 3.6, 4.3, 0.0, 0.6, 0.0]}, "states": [{"charge": 0, "net_spin_μB": 0, "structure_in_HSE06": {"point_group_within_0.1_Å": "1", "in_words": "One Ga has 5 O at 1.86 to 2.02 Å, and lies 0.41 Å from a site of Hf, which in the perfect crystal has 7 neighbours at a mean 2.15 Å. One Y has 7 O at 2.17 to 2.36 Å, and lies on a site of Zr, which in the perfect crystal has 7 neighbours at a mean 2.16 Å. The host's other largest moves are O by 0.95 Å and O by 0.39 Å.", "nearest_atoms_Å": ["Ga -1.11 -0.14 1.41", "Y 1.11 0.14 -1.41", "O -2.54 -0.90 2.33", "O -1.21 1.48 0.36", "O -0.22 -1.20 0.00", "O 0.09 -1.28 2.48", "O -0.67 1.06 2.98", "O 2.02 1.92 -2.25", "O 2.52 -0.94 -0.09", "O -0.01 -1.31 -2.71", "O -0.66 1.21 -2.33", "O 0.24 1.40 0.37", "O 2.74 -0.94 -2.73"]}, "Bader_charges_and_volumes_in_HSE06": "Ga +2.04 e and 7.3 Å³; Y +2.28 e and 11.5 Å³; the perfect host's Hf +2.78 e and 9.7 Å³; the perfect host's O -1.38 e and 11.9 Å³; the perfect host's Zr +2.74 e and 9.8 Å³", "elastic_dipole_eV": {"HSE06": [6.4, 14.7, 14.6, -1.1, -1.3, -0.1], "DD-r²SCAN": [6.0, 14.9, 14.9, -1.3, -1.4, -0.1], "r²SCAN": [5.8, 14.7, 14.5, -1.2, -1.4, 0.0]}, "relaxation_volume_Å3": {"HSE06": 8.6, "DD-r²SCAN": 8.3, "r²SCAN": 8.6}, "slopes_of_the_formation_energy": {"meV_per_%_of_biaxial_strain": {"(0 0 1)": {"HSE06": -125, "DD-r²SCAN": -119, "r²SCAN": -118}}, "meV_per_%_of_strain_under_uniaxial_stress": {"[1 0 0]": {"HSE06": 3, "DD-r²SCAN": 12, "r²SCAN": 11}}}}, {"charge": -2, "net_spin_μB": 0, "structure_in_HSE06": {"point_group_within_0.1_Å": "1", "in_words": "One Ga has 6 O at 1.90 to 2.20 Å, and lies 0.24 Å from a site of Hf, which in the perfect crystal has 7 neighbours at a mean 2.15 Å. One Y has 7 O at 2.14 to 2.41 Å, and lies on a site of Zr, which in the perfect crystal has 7 neighbours at a mean 2.16 Å.", "nearest_atoms_Å": ["Y -0.19 1.25 -1.31", "Ga 0.19 -1.24 1.31", "O -0.84 0.18 0.59", "O 0.62 -0.37 3.03", "O -1.23 -2.31 2.30", "O 1.78 -0.30 0.41", "O 0.70 -0.46 -2.24", "O 1.06 -2.65 -0.06", "O 1.38 -2.71 2.44", "O 1.22 2.41 -0.06", "O -2.06 0.27 -2.18", "O -1.51 2.68 -0.05", "O -1.33 2.74 -2.69", "O 1.42 2.40 -2.69"]}, "Bader_charges_and_volumes_in_HSE06": "Ga +2.03 e and 7.5 Å³; Y +2.27 e and 11.5 Å³", "elastic_dipole_eV": {"HSE06": [5.7, 11.2, 11.2, 3.8, 2.5, 2.2], "DD-r²SCAN": [5.5, 11.2, 11.4, 4.1, 2.4, 2.1], "r²SCAN": [5.5, 11.0, 11.2, 3.7, 2.3, 2.2]}, "relaxation_volume_Å3": {"HSE06": 6.8, "DD-r²SCAN": 6.5, "r²SCAN": 6.8}, "relaxation_volume_with_the_Fermi_level_at_the_conduction_band_Å3": {"HSE06": 3.3, "DD-r²SCAN": 2.2, "r²SCAN": 2.6}, "slopes_of_the_formation_energy": {"meV_per_%_of_biaxial_strain": {"(0 0 1)": {"HSE06": -104, "DD-r²SCAN": -98, "r²SCAN": -98}}, "meV_per_%_of_strain_under_uniaxial_stress": {"[1 0 0]": {"HSE06": -7, "DD-r²SCAN": -1, "r²SCAN": -3}}}}], "levels": [{"transition": "(0/-2)", "notes": ["These charges' lowest forms are different centres, on unlike sites, along unlike axes or with their parts exchanged. So this level and its shifts hold only if the defect can move from one to the other."], "above_the_valence_band_eV": {"HSE06": 1.39, "DD-r²SCAN": 1.65, "r²SCAN": 0.53}, "growth_of_its_distance_from_the_valence_band_meV_per_GPa": {"HSE06": -6, "DD-r²SCAN": -6, "r²SCAN": -6}, "growth_of_its_distance_from_the_conduction_band_meV_per_GPa": {"HSE06": 17, "DD-r²SCAN": 19, "r²SCAN": 19}}], "agreement_of_the_methods": "Each of the defect's volumes and slopes has 3 methods. Of the 8 that aren't close to zero, they agree on every sign, and their range is a median 6% of the largest size. They agree on the order of the charges' volumes.", "series_in_HSE06": {"hydrostatic_pressure": {"volume_change_%": [-1.5, 0.0, 1.5], "pressure_GPa": [3.38, 0.0, -3.06], "band_gap_eV": [5.668, 5.627, 5.598], "charge_0": {"change_in_formation_energy_meV": [170, 0, -175], "mean_distance_from_Ga_to_its_5_nearest_O_Å": [1.955, 1.956, 1.958], "mean_distance_from_Y_to_its_7_nearest_O_Å": [2.265, 2.277, 2.289]}, "charge_-2": {"change_in_formation_energy_meV": [137, 0, -137], "mean_distance_from_Ga_to_its_4_nearest_O_Å": [1.977, 1.991, 2.002], "mean_distance_from_Y_to_its_6_nearest_O_Å": [2.25, 2.26, 2.269]}, "(0/-2)_between_different_centres_above_the_valence_band_eV": [1.37, 1.387, 1.406]}, "biaxial_strain_on_(0 0 1)": {"strain_%": [-2.0, -1.0, 0.0, 1.0, 2.0], "stress_GPa": [-10.21, -4.89, 0.0, 4.36, 8.01], "volume_change_per_unit_strain": 1.42, "band_gap_eV": [5.648, 5.638, 5.627, 5.625, 5.643], "rise_of_the_valence_top_beyond_its_mean_slope_meV": [0, -1, 0, -4, -19], "charge_0": {"change_in_formation_energy_meV": [205, 115, 0, -134, -278], "mean_distance_from_Ga_to_its_5_nearest_O_Å": [1.961, 1.957, 1.956, 1.956, 1.957], "mean_distance_from_Y_to_its_7_nearest_O_Å": [2.256, 2.266, 2.277, 2.288, 2.3]}, "charge_-2": {"change_in_formation_energy_meV": [122, 81, 0, -117, -253], "mean_distance_from_Ga_to_its_4_nearest_O_Å": [1.946, 1.955, 1.991, 2.003, 2.014], "mean_distance_from_Y_to_its_6_nearest_O_Å": [2.244, 2.252, 2.26, 2.268, 2.276]}, "(0/-2)_between_different_centres_above_the_valence_band_eV": [1.345, 1.37, 1.387, 1.395, 1.399]}, "uniaxial_stress_along_[1 0 0]": {"strain_%": [-1.0, 0.0, 1.0], "stress_GPa": [-3.24, 0.0, 2.98], "volume_change_per_unit_strain": 0.55, "band_gap_eV": [5.607, 5.627, 5.648], "charge_0": {"change_in_formation_energy_meV": [-8, 0, -2], "mean_distance_from_Ga_to_its_5_nearest_O_Å": [1.957, 1.956, 1.954], "mean_distance_from_Y_to_its_7_nearest_O_Å": [2.274, 2.277, 2.28]}, "charge_-2": {"change_in_formation_energy_meV": [0, 0, -13], "mean_distance_from_Ga_to_its_4_nearest_O_Å": [1.98, 1.991, 1.996], "mean_distance_from_Y_to_its_6_nearest_O_Å": [2.258, 2.26, 2.261]}, "(0/-2)_between_different_centres_above_the_valence_band_eV": [1.391, 1.387, 1.381]}}, "run_times": ["HSE06 relaxation and search for lower states of the perfect supercell, in the DFT code (144 atoms): 38 s on one H100.", "HSE06 relaxation and search for lower states, in the DFT code, 2 runs (144 atoms): 42 to 49 s each on one H100.", "HSE06 relaxations and searches for lower states under strain of the perfect supercell, in the DFT code, 2 runs (144 atoms): 71 to 140 s each on one H200.", "HSE06 relaxations and searches for lower states under strain of the perfect supercell, in the DFT code (144 atoms): 72 s on one H100.", "HSE06 relaxations and searches for lower states under strain, in the DFT code, 2 runs (144 atoms): 272 to 296 s each on one H100.", "DD-r²SCAN relaxation and search for lower states of the perfect supercell, in the DFT code (144 atoms): 51 s on one H100.", "DD-r²SCAN relaxation and search for lower states, in the DFT code, 2 runs (144 atoms): 50 to 57 s each on one H100.", "r²SCAN relaxation and search for lower states of the perfect supercell, in the DFT code (144 atoms): 185 s on 8 vCPUs (AMD EPYC).", "r²SCAN relaxation and search for lower states, in the DFT code, 2 runs (144 atoms): 329 to 357 s each on 8 vCPUs (AMD EPYC 9755)."]}